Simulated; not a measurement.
{"formula": "FrGd2CuS4", "space_group": "Cmcm", "property": "magnetic ordering temperature, exchange couplings and magnons", "method": {"name": "r²SCAN+rVV10 fit to collinear orders' energies, with a classical Monte Carlo", "program": "The DFT code and UppASD 6.0.2", "known_error": "Our tests had too few crystals with such spins to give its error."}, "notes": ["The couplings are from the energies of collinear orders, with the relaxed crystal held. 17 runs were made, in cells of up to 32 atoms. The k-meshes have 12 to 24 points.", "The magnons are from linear spin-wave theory without anisotropy.", "The Curie–Weiss temperature is much rougher than an ordering temperature, and can have the wrong sign where couplings compete.", "A coupling's neighbours are the number of such pairs that an atom of its first site has, on average.", "With the same couplings, quantum spins S would have mean-field and Curie–Weiss temperatures (S + 1)/S times as large as these classical ones.", "The model leaves out the spins' dipolar energy, which matters where they order at a few kelvin.", "The values leave out spin–orbit coupling.", "The remaining notes are on the crystal's structure and ground state.", "Nearly all the compounds of Fr from which the hull is built are copies of like elements' compounds, so a missing competing phase is likelier than usual.", "The gap in r²SCAN+rVV10 is typically 20 to 30% too narrow, by our tests.", "r²SCAN+rVV10 can choose the wrong magnetic order, or give one to a crystal that really has none."], "caution": "Some of these results are doubtful; see the notes after them.", "values": {"neel_temperature_K": 9.9, "mean_field_temperature_K": 15, "curie_weiss_temperature_K": -18, "model_keeps_the_order": true, "magnon_bandwidth_meV": 1.2, "fastest_magnon_speed_km_per_s": 0.59, "slowest_magnon_speed_km_per_s": 0.42, "mean_spins_with_what_they_induce_μB": {"Gd": 7.0}, "chief_couplings": [{"pair": "Gd–Gd", "distance_Å": 4.03, "neighbours": 2, "spins": "parallel", "J_meV": -0.2}, {"pair": "Gd–Gd", "distance_Å": 4.16, "neighbours": 1, "spins": "opposed", "J_meV": -0.28}, {"pair": "Gd–Gd", "distance_Å": 4.21, "neighbours": 2, "spins": "opposed", "J_meV": -1.06}, {"pair": "Gd–Gd", "distance_Å": 5.28, "neighbours": 1, "spins": "opposed", "J_meV": -0.61}, {"pair": "Gd–Gd", "distance_Å": 5.79, "neighbours": 2, "spins": "opposed", "J_meV": -0.58}, {"pair": "Gd–Gd", "distance_Å": 6.64, "neighbours": 2, "spins": "opposed", "J_meV": -0.03}, {"pair": "Gd–Gd", "distance_Å": 7.39, "neighbours": 4, "spins": "parallel", "J_meV": 0.0}, {"pair": "Gd–Gd", "distance_Å": 7.94, "neighbours": 4, "spins": "parallel", "J_meV": -0.03}]}, "structure": {"cell": {"a": 4.027, "b": 14.223, "c": 13.885}, "sites": [["Fr", "4c", 0, 0.1037, 0.25], ["Gd", "8f", 0, 0.3658, 0.0599], ["Cu", "4c", 0, 0.8296, 0.25], ["S", "4a", 0, 0, 0], ["S", "4c", 0, 0.413, 0.25], ["S", "8f", 0, 0.2553, 0.6062]], "relaxed_in": "r²SCAN+rVV10", "starting_structure": "a guess, made by putting other elements into another crystal's structure, with its cell estimated from like compounds, by learned potentials and a fit to DFT's volumes"}, "ground_state": {"method": "r²SCAN+rVV10", "program": "dft", "energy_above_hull_meV_per_atom": 0, "magnetic_order": "antiferromagnetic"}, "notes_on_the_results": {"notes": ["They are fitted to E = −Σ J e·e over pairs of unit vectors, so a positive J favours parallel spins. There are 9 couplings, out to 7.9 Å, which take in those of longer bonds. Of the couplings, 1 is too small to tell from none, and taken as none. The fit has no separate term for one bond within that reach, at 7.08 Å, so its coupling is either missing or taken in by others. The model lacks a coupling between spins two steps apart along a row of neighbours, at 8.1 Å, which no order in a merely doubled cell can show. The fit misses the energies by 0.01 meV per spin, where those energies span 4.2 meV per spin.", "All of one atom's couplings add up to: Gd +3.75 meV. In such a sum each counts as positive where it favours this order. In the model, parallel spins lie 4.2 meV per spin above this order, with the structure held.", "In the model this order is stable against every small turn, so no spiral, canting or other order lies lower. But the coupling that the model lacks, two steps along a row, can turn such an order into a spiral, and usually lowers the ordering temperature. So a spiral isn't ruled out for the crystal."]}, "run_times": {"this_property": ["r²SCAN+rVV10 single point, 4 runs (16 atoms, 24 k-points, spin-polarised): 2.0 to 4.7 min each on 4 vCPUs (Intel Xeon), summing to 14 min.", "r²SCAN+rVV10 single point, 13 runs (32 atoms, spin-polarised): from 39 s to 2.8 min (both of those: 12 k-points) on 16 vCPUs, summing to 22 min.", "UppASD, classical Heisenberg Monte Carlo temperature scan with the model's ground state and spin waves (4 spins and 36 couplings per cell, supercells of some thousands of spins): 22 s on 16 vCPUs (AMD EPYC).", "Together these used 6.8 vCPU-hours."]}}